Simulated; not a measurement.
{"series": "The ideal strength of zinc-blende InP in tension along [1 0 0], by pressure", "what_changes": "the hydrostatic pressure", "about": "These values are gathered from the members' own records, and the series may have further members that aren't given here. A pair of members is compared in the methods that have both. The methods disagree on it if two put it in opposite orders, each by more than any stated margin, and it's otherwise too close to tell if one is within that margin. Signs are counted likewise. A percentage is null where the mean size is within the margin. Agreement between methods doesn't show that they're right.", "quantities": [{"quantity": "the peak stress, in GPa", "methods_and_checks": [{"for": ["-2 GPa", "4 GPa", "8 GPa"], "about": "The ideal strength is the first peak of the true stress against the engineering strain, along a path that keeps the cell's periodicity and the symmetry that the load leaves. It is an upper bound for a crystal with no defects, and real ones usually fail far below it. Each functional followed its own path in VASP 6.6.1 (a patched build), but any value of HSE06's is an estimate from a single point. Values of this sort haven't been checked against measurements."}, {"for": ["0 GPa"], "about": "The ideal strength is the first peak of the true stress against the engineering strain, along a path that keeps the cell's periodicity and the symmetry that the load leaves. It is an upper bound for a crystal with no defects, and real ones usually fail far below it. Each functional followed its own path in VASP 6.6.1 (a patched build), but any value of HSE06's is an estimate from a single point. On the cases calculated so far, the main method missed its check against published measurements, most of them taken from abstracts or at second hand: the limit in tension should be at least the strength of the best whiskers, nanowires and sheets, and was 2.4 times that at the median of 31 axes. But it was over 10% below in 5, mostly fcc metals along [1 1 0], whose measurements are themselves doubtful. Over all, the order was right in 84% of the pairs whose measurements differ by over 30%."}], "members": [{"member": "-2 GPa", "r2SCAN": 18.7, "PBEsol": 16.8, "RPBE": 13.9, "HSE06": 19.7}, {"member": "0 GPa", "r2SCAN": 20.6, "PBEsol": 18.1, "RPBE": 16.2, "HSE06": 22.1}, {"member": "4 GPa", "note": "In r²SCAN the path becomes unstable at about 24.2% strain and 19.6 GPa, which is 85% of its highest stress, by a long elastic wave that runs along about (0.7, -0.7, 0) in x, y and z and moves the atoms along (0.7, 0.7, 0). Beyond that the crystal would leave this path. It may fail there, or turn into a less symmetric form that carries more, which wasn't followed.", "r2SCAN": 23.0, "PBEsol": 19.6, "RPBE": 18.7, "HSE06": 23.6}, {"member": "8 GPa", "note": "In r²SCAN the path becomes unstable at about 18.9% strain and 16.1 GPa, which is 66% of its highest stress, by a long elastic wave that runs along about (0.7, -0.7, 0) in x, y and z and moves the atoms along (0.7, 0.7, 0). Beyond that the crystal would leave this path. It may fail there, or turn into a less symmetric form that carries more, which wasn't followed.", "r2SCAN": 24.2, "PBEsol": 20.3, "RPBE": 20.0, "HSE06": 24.7}], "agreement": {"margin": 0.2, "all methods": {"on_each_member's_sign": {"agree": 4, "disagree": 0}, "on_each_pair's_order": {"agree": 6, "disagree": 0}}, "PBEsol against r2SCAN": {"on_each_member's_sign": {"agree": 4, "disagree": 0}, "on_each_pair's_order": {"agree": 6, "disagree": 0}, "mean_difference": -2.92, "mean_absolute_difference_as_percent_of_the_mean_size": 13.5, "mean_absolute_difference_in_changes_between_members_as_percent_of_their_mean_size": 36.5}, "RPBE against r2SCAN": {"on_each_member's_sign": {"agree": 4, "disagree": 0}, "on_each_pair's_order": {"agree": 6, "disagree": 0}, "mean_difference": -4.43, "mean_absolute_difference_as_percent_of_the_mean_size": 20.5, "mean_absolute_difference_in_changes_between_members_as_percent_of_their_mean_size": 10.1}, "HSE06 against r2SCAN": {"on_each_member's_sign": {"agree": 4, "disagree": 0}, "on_each_pair's_order": {"agree": 6, "disagree": 0}, "mean_difference": 0.9, "mean_absolute_difference_as_percent_of_the_mean_size": 4.2, "mean_absolute_difference_in_changes_between_members_as_percent_of_their_mean_size": 18.0}}}, {"quantity": "the strain at the peak, in per cent", "methods_and_checks": [{"for": ["-2 GPa", "4 GPa", "8 GPa"], "about": "The ideal strength is the first peak of the true stress against the engineering strain, along a path that keeps the cell's periodicity and the symmetry that the load leaves. It is an upper bound for a crystal with no defects, and real ones usually fail far below it. Each functional followed its own path in VASP 6.6.1 (a patched build), but any value of HSE06's is an estimate from a single point. Values of this sort haven't been checked against measurements."}, {"for": ["0 GPa"], "about": "The ideal strength is the first peak of the true stress against the engineering strain, along a path that keeps the cell's periodicity and the symmetry that the load leaves. It is an upper bound for a crystal with no defects, and real ones usually fail far below it. Each functional followed its own path in VASP 6.6.1 (a patched build), but any value of HSE06's is an estimate from a single point. On the cases calculated so far, the main method missed its check against published measurements, most of them taken from abstracts or at second hand: the limit in tension should be at least the strength of the best whiskers, nanowires and sheets, and was 2.4 times that at the median of 31 axes. But it was over 10% below in 5, mostly fcc metals along [1 1 0], whose measurements are themselves doubtful. Over all, the order was right in 84% of the pairs whose measurements differ by over 30%."}], "members": [{"member": "-2 GPa", "r2SCAN": 35.0, "PBEsol": 32.5, "RPBE": 35.0}, {"member": "0 GPa", "r2SCAN": 35.0, "PBEsol": 32.5, "RPBE": 35.0}, {"member": "4 GPa", "note": "In r²SCAN the path becomes unstable at about 24.2% strain and 19.6 GPa, which is 85% of its highest stress, by a long elastic wave that runs along about (0.7, -0.7, 0) in x, y and z and moves the atoms along (0.7, 0.7, 0). Beyond that the crystal would leave this path. It may fail there, or turn into a less symmetric form that carries more, which wasn't followed.", "r2SCAN": 32.5, "PBEsol": 30.0, "RPBE": 32.5}, {"member": "8 GPa", "note": "In r²SCAN the path becomes unstable at about 18.9% strain and 16.1 GPa, which is 66% of its highest stress, by a long elastic wave that runs along about (0.7, -0.7, 0) in x, y and z and moves the atoms along (0.7, 0.7, 0). Beyond that the crystal would leave this path. It may fail there, or turn into a less symmetric form that carries more, which wasn't followed.", "r2SCAN": 32.5, "PBEsol": 28.7, "RPBE": 30.0}], "agreement": {"margin": 2.0, "all methods": {"on_each_member's_sign": {"agree": 4, "disagree": 0}, "on_each_pair's_order": {"agree": 4, "disagree": 0, "too_close_to_tell": 2}}, "PBEsol against r2SCAN": {"on_each_member's_sign": {"agree": 4, "disagree": 0}, "on_each_pair's_order": {"agree": 4, "disagree": 0, "too_close_to_tell": 2}, "mean_difference": -2.83, "mean_absolute_difference_as_percent_of_the_mean_size": 8.4, "mean_absolute_difference_in_changes_between_members_as_percent_of_their_mean_size": null}, "RPBE against r2SCAN": {"on_each_member's_sign": {"agree": 4, "disagree": 0}, "on_each_pair's_order": {"agree": 4, "disagree": 0, "too_close_to_tell": 2}, "mean_difference": -0.625, "mean_absolute_difference_as_percent_of_the_mean_size": 1.9, "mean_absolute_difference_in_changes_between_members_as_percent_of_their_mean_size": null}}}]}